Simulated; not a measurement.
{"material": "P-4m2 AlGaAs₂(112) [zincblende (110)] on P6₃/mmc WS₂(0001)", "family": "junctions of semiconductors and insulators", "design": {"substrate": "WS2", "film": "AlGaAs2", "fit": 1}, "method": "One abrupt interface between two stoichiometric slabs in vacuum, at 0 K, with the film strained to the substrate. Indices are on the axes of each space group's standard setting. Each crystal was relaxed beforehand in r²SCAN+rVV10 in VASP. The learned potential PET-MAD ranked its faces and endings, and with D3 chose the arrangement, and but for magnetic metals and some other magnets set the film's thinning and inner displacements and each slab's far face, which DFT holds as they are. r²SCAN+rVV10 in our DFT code (PAW, 480 eV, dipole correction) relaxed up to 6 Å on each side of the interface, and the same atoms of each slab alone, for up to three pairs of endings. The values are those of the pair with the highest work of separation less the cost of its two cuts, which is the potential's less what the bare slabs gain in DFT. Band edges are those of the unstrained bulk crystals in HSE06, plus any spin–orbit shift from r²SCAN in VASP, lined up by the atoms' potentials in each slab's middle, and followed to the interface along any field there.", "check_against_measurements": {"summary": "The valence offsets were compared with published measurements on 103 pairs, whatever face was measured, and the conduction offsets on 40, many of them derived from measured gaps. They were 0.91 and 0.93 eV off (root mean square). Half of the valence offsets were within 0.38 eV, but 19 missed by over 1 eV, and the worst by 3.9 eV. Sorted afterwards, those with a face that is said to be made neutral by a partly filled plane, or with a warning of a field, did no better than predicting no change, and those with a gap of over 6 eV were about 1.2 eV off. The work and the dipole are unchecked. About a fifth of the library was added after this comparison: most of its magnets, ordered alloys and semimetals, every crystal of over 24 atoms, and those with Pr, Nd or a noble gas.", "properties": {"valence offset": {"bar": "missed, with a mean error in a change of 0.92 eV, against a bar of 0.35 and 1.76 for predicting no change", "least_change_taken_as_resolved": "0.95 eV"}, "conduction offset": {"bar": "missed, with a mean error in a change of 0.70 eV, against a bar of 0.35 and 1.42 for predicting no change", "least_change_taken_as_resolved": "0.95 eV"}}}, "warnings": ["AlGaAs₂ is a small ordered cell, which stands for a crystal whose mixed atoms are usually disordered. Its gap and band edges may differ from a random one's by a few tenths of an eV.", "Nothing tests how far the two crystals would react in time, or whether this interface could be grown. Other faces, endings or oxygen contents can give very different values."], "caution": "Some of these results are doubtful; see the notes after them.", "substrate": {"formula": "WS2", "space_group": "P6_3/mmc", "lattice_lengths_A": [3.167, 3.167, 12.419], "face": "(0001)", "cells_in_the_ending": 1, "outer_planes_before_relaxing": "S, W at 1.6 Å", "on_the_relaxed_bare_face": "each element's outermost atom lies at a depth of 0.0 Å for S and 1.6 Å for W", "hse06_gap_eV": 1.5, "r2scan_rvv10_gap_without_spin_orbit_coupling_eV": 1.11, "spin_orbit_coupling_included": true, "bare_ionisation_energy_eV": 5.45, "bare_electron_affinity_eV": 3.95}, "film": {"formula": "AlGaAs2", "space_group": "P-4m2", "lattice_lengths_A": [3.996, 3.996, 5.672], "face": "(112)", "cells_in_the_ending": 1, "outer_planes_before_relaxing": "AlGaAs₂, AlGaAs₂ at 2.0 Å", "on_the_relaxed_bare_face": "each element's outermost atom lies at a depth of 0.0 Å for As, 0.7 Å for Al and 0.7 Å for Ga", "note": "The lattice lengths are the unstrained crystal's, and the bare levels the strained film's.", "hse06_gap_eV": 1.75, "r2scan_rvv10_gap_without_spin_orbit_coupling_eV": 1.46, "spin_orbit_coupling_included": true, "bare_ionisation_energy_eV": 5.39, "bare_electron_affinity_eV": 3.64}, "fit": "2 cells of AlGaAs₂(112) on 10 of WS₂(0001), with [1-10] along [1-100], in 86.9 Å² and 208 atoms; the film is strained by −1.1% and −2.9% in the plane and +1.5% along its normal", "values": {"valence_offset_eV": 0.03, "conduction_offset_eV": 0.27, "work_of_separation_J_per_m2": 0.25, "shortest_distance_across_A": 3.39, "interface_dipole_eV": -0.03, "alignment": "between types I and II, as the two valence edges are nearly level"}, "standard_errors": {}, "definitions": {"valence_offset_eV": "The film's valence edge less the substrate's.", "conduction_offset_eV": "The film's conduction edge less the substrate's.", "work_of_separation_J_per_m2": "The energy to part the interface into two relaxed slabs, with the film still strained.", "shortest_distance_across_A": "The shortest distance between an atom of the substrate and one of the film.", "interface_dipole_eV": "How far joining raises the film's levels against the substrate's, from where a common vacuum level puts them."}, "search": ["the learned potential PET-MAD, with D3's dispersion, relaxed 32 placings, and has a work of separation of 0.28 J/m² for this one", "WS₂ ends, before relaxing and in one cell of its face, in S, W at 1.6 Å", "AlGaAs₂ ends, before relaxing and in one cell of its face, in AlGaAs₂, AlGaAs₂ at 2.0 Å", "AlGaAs₂'s indices are on its ordered cell's axes, and its (112) is the (110) face of its parent zincblende"], "other_endings": [], "bonding": "shortest distance across 3.39 Å (As–S, the film's atom first); contacts within 1.17 times their covalent radii and 0.7 Å of both atoms' shortest: none", "structure": {"cell_A": [[0.0, 5.486, 0.0], [-15.837, 0.0, 0.0], [0.0, 0.0, 60.48]], "symbols": "S W S S W S S W S S W S S W S S W S S W S S W S S W S S W S S W S S W S S W S S W S S W S S W S S W S S W S S W S S W S S W S S W S S W S S W S S W S S W S S W S S W S S W S S W S S W S S W S S W S S W S S W S S W S S W S S W S S W S S W S As Ga Al As As Ga Al As As Ga Al As As Ga Al As As Ga Al As As Ga Al As As Ga Al As As Ga Al As As Ga Al As As Ga Al As As Ga Al As As Ga Al As As Ga Al As As Ga Al As As Ga Al As As Ga Al As As Ga Al As As Ga Al As As Ga Al As As Ga Al As As Ga Al As As Ga Al As", "substrate_atoms": 120, "positions_from_the_learned_potential_A": [[-11.08, 0.91, 7.47], [-12.67, 1.83, 9.03], [-11.09, 0.91, 10.59], [-12.67, 1.83, 13.64], [-11.09, 0.91, 15.21], [-12.67, 1.83, 16.77], [-11.09, 0.91, 19.85], [-12.67, 1.83, 21.42], [-11.09, 0.91, 22.98], [-12.66, 0.01, 25.98], [-11.08, 4.58, 27.55], [-12.66, 0.01, 29.1], [-12.67, 3.66, 7.47], [-14.25, 4.57, 9.03], [-12.67, 3.66, 10.59], [-14.25, 4.57, 13.64], [-12.67, 3.66, 15.21], [-14.25, 4.57, 16.77], [-12.67, 3.66, 19.85], [-14.25, 4.57, 21.42], [-12.67, 3.66, 22.98], [-14.25, 2.75, 25.98], [-12.66, 1.84, 27.54], [-14.26, 2.74, 29.1], [-7.92, 0.91, 7.47], [-9.5, 1.83, 9.03], [-7.92, 0.91, 10.59], [-9.5, 1.83, 13.64], [-7.92, 0.91, 15.21], [-9.5, 1.83, 16.77], [-7.92, 0.91, 19.85], [-9.5, 1.83, 21.42], [-7.92, 0.91, 22.98], [-9.5, 0.01, 25.99], [-7.91, 4.58, 27.55], [-9.5, 0.02, 29.1], [-9.5, 3.66, 7.47], [-11.09, 4.57, 9.03], [-9.5, 3.66, 10.59], [-11.09, 4.57, 13.64], [-9.5, 3.66, 15.21], [-11.09, 4.57, 16.77], [-9.5, 3.66, 19.85], [-11.09, 4.57, 21.42], [-9.5, 3.66, 22.98], [-11.08, 2.75, 25.98], [-9.5, 1.84, 27.55], [-11.08, 2.75, 29.11], [-4.75, 0.91, 7.47], [-6.34, 1.83, 9.03], [-4.75, 0.91, 10.59], [-6.33, 1.83, 13.64], [-4.75, 0.91, 15.21], [-6.33, 1.83, 16.77], [-4.75, 0.91, 19.85], [-6.33, 1.83, 21.42], [-4.75, 0.91, 22.98], [-6.33, 0.0, 25.98], [-4.74, 4.57, 27.55], [-6.33, 0.01, 29.11], [-6.33, 3.66, 7.47], [-7.92, 4.57, 9.03], [-6.33, 3.66, 10.59], [-7.92, 4.57, 13.64], [-6.33, 3.66, 15.21], [-7.92, 4.57, 16.77], [-6.33, 3.66, 19.85], [-7.92, 4.57, 21.42], [-6.33, 3.66, 22.98], [-7.91, 2.75, 25.98], [-6.33, 1.84, 27.54], [-7.91, 2.75, 29.11], [-1.58, 0.91, 7.47], [-3.17, 1.83, 9.03], [-1.58, 0.91, 10.59], [-3.17, 1.83, 13.64], [-1.58, 0.91, 15.21], [-3.17, 1.83, 16.77], [-1.58, 0.91, 19.85], [-3.17, 1.83, 21.42], [-1.58, 0.91, 22.98], [-3.16, 5.48, 25.98], [-1.58, 4.57, 27.54], [-3.16, 0.0, 29.11], [-3.17, 3.66, 7.47], [-4.75, 4.57, 9.03], [-3.17, 3.66, 10.59], [-4.75, 4.57, 13.64], [-3.17, 3.66, 15.21], [-4.75, 4.57, 16.77], [-3.17, 3.66, 19.85], [-4.75, 4.57, 21.42], [-3.17, 3.66, 22.98], [-4.75, 2.75, 25.98], [-3.16, 1.82, 27.53], [-4.73, 2.74, 29.1], [-14.25, 0.91, 7.47], [-0.0, 1.83, 9.03], [-14.25, 0.91, 10.59], [-0.0, 1.83, 13.64], [-14.25, 0.91, 15.21], [-0.0, 1.83, 16.77], [-14.25, 0.91, 19.85], [-0.0, 1.83, 21.42], [-14.25, 0.91, 22.98], [-15.83, 5.48, 25.98], [-14.25, 4.57, 27.55], [-15.83, 0.0, 29.11], [-15.84, 3.66, 7.47], [-1.58, 4.57, 9.03], [-15.84, 3.66, 10.59], [-1.58, 4.57, 13.64], [-0.0, 3.66, 15.21], [-1.58, 4.57, 16.77], [-0.0, 3.66, 19.85], [-1.58, 4.57, 21.42], [-0.0, 3.66, 22.98], [-1.58, 2.74, 25.97], [-15.83, 1.83, 27.53], [-1.58, 2.73, 29.09], [-1.52, 4.14, 53.01], [-15.4, 5.33, 52.31], [-11.42, 5.32, 52.33], [-13.41, 4.16, 53.01], [-11.43, 1.61, 50.7], [-1.54, 3.02, 50.81], [-13.4, 3.02, 50.83], [-15.38, 1.62, 50.69], [-13.42, 4.33, 48.72], [-11.43, 0.24, 48.67], [-15.39, 0.26, 48.67], [-1.52, 4.33, 48.71], [-15.4, 1.62, 46.66], [-13.41, 3.0, 46.67], [-1.54, 3.01, 46.66], [-11.43, 1.61, 46.67], [-1.54, 4.36, 44.63], [-15.38, 0.26, 44.64], [-11.43, 0.27, 44.63], [-13.4, 4.35, 44.64], [-11.43, 1.62, 42.6], [-1.52, 3.0, 42.61], [-13.4, 3.01, 42.6], [-15.37, 1.61, 42.61], [-13.4, 4.36, 40.57], [-11.41, 0.26, 40.58], [-15.37, 0.27, 40.57], [-1.51, 4.35, 40.57], [-15.37, 1.62, 38.54], [-13.38, 3.0, 38.54], [-1.51, 3.01, 38.54], [-11.4, 1.61, 38.54], [-1.52, 4.35, 36.5], [-15.36, 0.25, 36.53], [-11.41, 0.26, 36.53], [-13.38, 4.33, 36.49], [-11.42, 1.63, 34.51], [-1.51, 3.03, 34.41], [-13.4, 3.03, 34.39], [-15.37, 1.62, 34.49], [-13.39, 4.17, 32.22], [-3.5, 5.35, 32.88], [-15.39, 5.35, 32.84], [-1.53, 4.15, 32.21], [-9.44, 4.14, 53.01], [-7.48, 5.33, 52.31], [-3.5, 5.32, 52.33], [-5.5, 4.16, 53.01], [-3.51, 1.61, 50.7], [-9.45, 3.02, 50.81], [-5.48, 3.02, 50.83], [-7.46, 1.62, 50.69], [-5.5, 4.33, 48.72], [-3.51, 0.24, 48.67], [-7.47, 0.26, 48.67], [-9.44, 4.33, 48.71], [-7.48, 1.62, 46.66], [-5.49, 3.0, 46.67], [-9.46, 3.01, 46.66], [-3.51, 1.61, 46.67], [-9.45, 4.36, 44.63], [-7.46, 0.26, 44.64], [-3.51, 0.27, 44.63], [-5.48, 4.35, 44.64], [-3.51, 1.62, 42.6], [-9.43, 3.0, 42.61], [-5.48, 3.01, 42.6], [-7.45, 1.61, 42.61], [-5.48, 4.36, 40.57], [-3.49, 0.26, 40.58], [-7.46, 0.27, 40.57], [-9.42, 4.35, 40.57], [-7.45, 1.62, 38.54], [-5.46, 3.0, 38.54], [-9.43, 3.01, 38.54], [-3.48, 1.61, 38.54], [-9.44, 4.34, 36.49], [-7.45, 0.25, 36.53], [-3.5, 0.26, 36.53], [-5.47, 4.33, 36.49], [-3.5, 1.63, 34.51], [-9.42, 3.04, 34.39], [-5.48, 3.03, 34.39], [-7.45, 1.62, 34.5], [-5.48, 4.17, 32.23], [-11.41, 5.35, 32.88], [-7.47, 5.35, 32.85], [-9.45, 4.15, 32.18]], "relaxed_positions_A": [[-11.08, 0.91, 7.47], [-12.67, 1.83, 9.03], [-11.09, 0.91, 10.59], [-12.67, 1.83, 13.64], [-11.09, 0.91, 15.21], [-12.67, 1.83, 16.77], [-11.09, 0.91, 19.85], [-12.67, 1.83, 21.42], [-11.09, 0.91, 22.98], [-12.66, 0.0, 26.02], [-11.08, 4.58, 27.58], [-12.66, 0.02, 29.14], [-12.67, 3.66, 7.47], [-14.25, 4.57, 9.03], [-12.67, 3.66, 10.59], [-14.25, 4.57, 13.64], [-12.67, 3.66, 15.21], [-14.25, 4.57, 16.77], [-12.67, 3.66, 19.85], [-14.25, 4.57, 21.42], [-12.67, 3.66, 22.98], [-14.25, 2.75, 26.02], [-12.66, 1.84, 27.57], [-14.25, 2.74, 29.14], [-7.92, 0.91, 7.47], [-9.5, 1.83, 9.03], [-7.92, 0.91, 10.59], [-9.5, 1.83, 13.64], [-7.92, 0.91, 15.21], [-9.5, 1.83, 16.77], [-7.92, 0.91, 19.85], [-9.5, 1.83, 21.42], [-7.92, 0.91, 22.98], [-9.5, 0.01, 26.02], [-7.91, 4.58, 27.58], [-9.5, 0.02, 29.14], [-9.5, 3.66, 7.47], [-11.09, 4.57, 9.03], [-9.5, 3.66, 10.59], [-11.09, 4.57, 13.64], [-9.5, 3.66, 15.21], [-11.09, 4.57, 16.77], [-9.5, 3.66, 19.85], [-11.09, 4.57, 21.42], [-9.5, 3.66, 22.98], [-11.08, 2.75, 26.02], [-9.5, 1.84, 27.58], [-11.08, 2.75, 29.15], [-4.75, 0.91, 7.47], [-6.34, 1.83, 9.03], [-4.75, 0.91, 10.59], [-6.33, 1.83, 13.64], [-4.75, 0.91, 15.21], [-6.33, 1.83, 16.77], [-4.75, 0.91, 19.85], [-6.33, 1.83, 21.42], [-4.75, 0.91, 22.98], [-6.33, 0.0, 26.02], [-4.75, 4.57, 27.59], [-6.33, 0.02, 29.14], [-6.33, 3.66, 7.47], [-7.92, 4.57, 9.03], [-6.33, 3.66, 10.59], [-7.92, 4.57, 13.64], [-6.33, 3.66, 15.21], [-7.92, 4.57, 16.77], [-6.33, 3.66, 19.85], [-7.92, 4.57, 21.42], [-6.33, 3.66, 22.98], [-7.91, 2.75, 26.02], [-6.33, 1.84, 27.57], [-7.91, 2.75, 29.15], [-1.58, 0.91, 7.47], [-3.17, 1.83, 9.03], [-1.58, 0.91, 10.59], [-3.17, 1.83, 13.64], [-1.58, 0.91, 15.21], [-3.17, 1.83, 16.77], [-1.58, 0.91, 19.85], [-3.17, 1.83, 21.42], [-1.58, 0.91, 22.98], [-3.16, 5.48, 26.02], [-1.58, 4.57, 27.59], [-3.16, 0.0, 29.15], [-3.17, 3.66, 7.47], [-4.75, 4.57, 9.03], [-3.17, 3.66, 10.59], [-4.75, 4.57, 13.64], [-3.17, 3.66, 15.21], [-4.75, 4.57, 16.77], [-3.17, 3.66, 19.85], [-4.75, 4.57, 21.42], [-3.17, 3.66, 22.98], [-4.75, 2.75, 26.01], [-3.16, 1.83, 27.57], [-4.74, 2.74, 29.14], [-14.25, 0.91, 7.47], [-0.0, 1.83, 9.03], [-14.25, 0.91, 10.59], [0.0, 1.83, 13.64], [-14.25, 0.91, 15.21], [0.0, 1.83, 16.77], [-14.25, 0.91, 19.85], [0.0, 1.83, 21.42], [-14.25, 0.91, 22.98], [-15.83, 5.48, 26.02], [-14.25, 4.57, 27.59], [-15.83, 0.01, 29.15], [-15.84, 3.66, 7.47], [-1.58, 4.57, 9.03], [-15.84, 3.66, 10.59], [-1.58, 4.57, 13.64], [0.0, 3.66, 15.21], [-1.58, 4.57, 16.77], [0.0, 3.66, 19.85], [-1.58, 4.57, 21.42], [0.0, 3.66, 22.98], [-1.58, 2.75, 26.01], [-15.83, 1.83, 27.57], [-1.58, 2.73, 29.13], [-1.53, 4.14, 53.06], [-15.4, 5.32, 52.36], [-11.42, 5.32, 52.38], [-13.42, 4.16, 53.05], [-11.44, 1.61, 50.75], [-1.54, 3.02, 50.86], [-13.4, 3.02, 50.88], [-15.38, 1.62, 50.74], [-13.42, 4.33, 48.77], [-11.43, 0.24, 48.72], [-15.39, 0.25, 48.72], [-1.53, 4.33, 48.76], [-15.4, 1.62, 46.71], [-13.41, 3.0, 46.72], [-1.54, 3.01, 46.71], [-11.43, 1.61, 46.72], [-1.54, 4.36, 44.68], [-15.38, 0.26, 44.69], [-11.43, 0.27, 44.68], [-13.4, 4.35, 44.68], [-11.43, 1.62, 42.65], [-1.52, 3.0, 42.66], [-13.41, 3.01, 42.65], [-15.37, 1.61, 42.65], [-13.4, 4.36, 40.62], [-11.41, 0.26, 40.62], [-15.38, 0.27, 40.62], [-1.51, 4.35, 40.62], [-15.37, 1.62, 38.59], [-13.38, 3.0, 38.59], [-1.51, 3.01, 38.58], [-11.4, 1.61, 38.59], [-1.52, 4.34, 36.54], [-15.37, 0.25, 36.58], [-11.42, 0.26, 36.57], [-13.39, 4.33, 36.53], [-11.41, 1.63, 34.55], [-1.51, 3.03, 34.45], [-13.4, 3.03, 34.44], [-15.37, 1.62, 34.54], [-13.39, 4.17, 32.26], [-3.49, 5.35, 32.92], [-15.38, 5.35, 32.9], [-1.53, 4.15, 32.26], [-9.44, 4.14, 53.06], [-7.48, 5.32, 52.36], [-3.5, 5.32, 52.38], [-5.5, 4.16, 53.05], [-3.52, 1.61, 50.75], [-9.46, 3.02, 50.86], [-5.49, 3.02, 50.88], [-7.47, 1.62, 50.74], [-5.5, 4.33, 48.77], [-3.52, 0.24, 48.72], [-7.47, 0.25, 48.72], [-9.44, 4.33, 48.76], [-7.48, 1.62, 46.71], [-5.49, 3.0, 46.72], [-9.46, 3.01, 46.71], [-3.51, 1.61, 46.72], [-9.46, 4.36, 44.68], [-7.46, 0.26, 44.69], [-3.51, 0.27, 44.68], [-5.48, 4.35, 44.68], [-3.51, 1.62, 42.65], [-9.44, 3.0, 42.66], [-5.49, 3.01, 42.65], [-7.45, 1.61, 42.65], [-5.48, 4.36, 40.62], [-3.49, 0.26, 40.62], [-7.46, 0.27, 40.62], [-9.43, 4.35, 40.62], [-7.46, 1.62, 38.59], [-5.46, 3.0, 38.59], [-9.43, 3.01, 38.58], [-3.48, 1.61, 38.59], [-9.44, 4.34, 36.54], [-7.45, 0.25, 36.58], [-3.5, 0.25, 36.57], [-5.47, 4.33, 36.54], [-3.5, 1.63, 34.55], [-9.43, 3.04, 34.45], [-5.48, 3.03, 34.44], [-7.46, 1.62, 34.54], [-5.48, 4.17, 32.27], [-11.4, 5.35, 32.91], [-7.47, 5.35, 32.91], [-9.44, 4.14, 32.24]], "largest_force_eV_per_A": 0.024}, "notes_on_the_results": {"warnings": ["The joined cell has rearranged, moving an atom of S in WS₂ by 1.8 Å, and another search could end elsewhere.", "Alone, the slab of WS₂ has rearranged, moving an atom of S by 1.8 Å, much as in the joined cell. Its bare levels are that slab's, and the work is measured against it."]}, "run_times": ["structure search with the learned potential PET-MAD and D3 (208 atoms): 370 s on 16 vCPUs (AMD EPYC).", "r²SCAN+rVV10 potentials and edges of a bulk crystal in our DFT code, 2 runs (4 to 6 atoms): 7 s each on 16 vCPUs (AMD EPYC, Intel Xeon).", "HSE06 band edges of a bulk crystal in our DFT code, 2 runs (4 to 6 atoms): 9 to 10 s each on 16 vCPUs (AMD EPYC).", "r²SCAN+rVV10 relaxation of a slab in our DFT code, 3 runs (88 to 208 atoms): 119 to 608 s each on 16 vCPUs (AMD EPYC).", "r²SCAN+rVV10 single point of a slab in our DFT code, 3 runs (88 to 208 atoms): 64 to 692 s each on 16 vCPUs (AMD EPYC, Intel Xeon)."]}